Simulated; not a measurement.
{"material": "Fm-3m SrS(100) on P2₁/c As₂Se₃(010)", "family": "junctions of semiconductors and insulators", "design": {"substrate": "As2Se3", "film": "SrS", "fit": 1}, "method": "One abrupt interface between two stoichiometric slabs in vacuum, at 0 K, with the film strained to the substrate. Indices are on the axes of each space group's standard setting. Each crystal was relaxed beforehand in r²SCAN+rVV10 in VASP. The learned potential PET-MAD ranked its faces and endings, and with D3 chose the arrangement, and but for magnetic metals and some other magnets set the film's thinning and inner displacements and each slab's far face, which DFT holds as they are. r²SCAN+rVV10 in our DFT code (PAW, 480 eV, dipole correction) relaxed up to 6 Å on each side of the interface, and the same atoms of each slab alone, for up to three pairs of endings. The values are those of the pair with the highest work of separation less the cost of its two cuts, which is the potential's less what the bare slabs gain in DFT. Band edges are those of the unstrained bulk crystals in HSE06, plus any spin–orbit shift from r²SCAN in VASP, lined up by the atoms' potentials in each slab's middle, and followed to the interface along any field there.", "check_against_measurements": {"summary": "The valence offsets were compared with published measurements on 103 pairs, whatever face was measured, and the conduction offsets on 40, many of them derived from measured gaps. They were 0.91 and 0.93 eV off (root mean square). Half of the valence offsets were within 0.38 eV, but 19 missed by over 1 eV, and the worst by 3.9 eV. Sorted afterwards, those with a face that is said to be made neutral by a partly filled plane, or with a warning of a field, did no better than predicting no change, and those with a gap of over 6 eV were about 1.2 eV off. The work and the dipole are unchecked. About a fifth of the library was added after this comparison: most of its magnets, ordered alloys and semimetals, every crystal of over 24 atoms, and those with Pr, Nd or a noble gas.", "properties": {"valence offset": {"bar": "missed, with a mean error in a change of 0.92 eV, against a bar of 0.35 and 1.76 for predicting no change", "least_change_taken_as_resolved": "0.95 eV"}, "conduction offset": {"bar": "missed, with a mean error in a change of 0.70 eV, against a bar of 0.35 and 1.42 for predicting no change", "least_change_taken_as_resolved": "0.95 eV"}}}, "known_limit": "Our DFT code often warns that a k-mesh, which is shifted off Γ, lacks the crystal's symmetry. For 107 bulk crystals with that warning, the HSE06 gaps were within 0.1 eV of VASP's. Its effect on the slabs is untested.", "warnings": ["Nothing tests how far the two crystals would react in time, or whether this interface could be grown. Other faces, endings or oxygen contents can give very different values."], "substrate": {"formula": "As2Se3", "space_group": "P2_1/c", "lattice_lengths_A": [4.306, 9.982, 12.828], "face": "(010)", "cells_in_the_ending": 1, "outer_planes_before_relaxing": "Se₂, As₂Se at 1.0 Å, As₂Se at 2.2 Å, Se₂ at 3.0 Å", "on_the_relaxed_bare_face": "each element's outermost atom lies at a depth of 0.0 Å for Se and 0.8 Å for As", "hse06_gap_eV": 1.96, "r2scan_rvv10_gap_without_spin_orbit_coupling_eV": 1.47, "spin_orbit_coupling_included": true, "bare_ionisation_energy_eV": 5.66, "bare_electron_affinity_eV": 3.69}, "film": {"formula": "SrS", "space_group": "Fm-3m", "lattice_lengths_A": [6.025, 6.025, 6.025], "face": "(100)", "cells_in_the_ending": 1, "outer_planes_before_relaxing": "SrS, SrS at 3.0 Å", "on_the_relaxed_bare_face": "each element's outermost atom lies at a depth of 0.0 Å for S and 0.0 Å for Sr", "note": "The lattice lengths are the unstrained crystal's, and the bare levels the strained film's.", "hse06_gap_eV": 3.42, "r2scan_rvv10_gap_without_spin_orbit_coupling_eV": 2.86, "spin_orbit_coupling_included": true, "bare_ionisation_energy_eV": 5.01, "bare_electron_affinity_eV": 1.6}, "fit": "9 cells of SrS(100) on 3 of As₂Se₃(010), with [011] along [001], in 156.6 Å² and 258 atoms; the film is strained by +0.4% and −4.5% in the plane and +0.8% along its normal", "values": {"valence_offset_eV": 0.2, "conduction_offset_eV": 1.65, "work_of_separation_J_per_m2": 0.36, "shortest_distance_across_A": 3.03, "interface_dipole_eV": -0.45, "alignment": "staggered (type II), with the lower conduction edge in As₂Se₃ and the higher valence edge in SrS"}, "standard_errors": {}, "definitions": {"valence_offset_eV": "The film's valence edge less the substrate's.", "conduction_offset_eV": "The film's conduction edge less the substrate's.", "work_of_separation_J_per_m2": "The energy to part the interface into two relaxed slabs, with the film still strained.", "shortest_distance_across_A": "The shortest distance between an atom of the substrate and one of the film.", "interface_dipole_eV": "How far joining raises the film's levels against the substrate's, from where a common vacuum level puts them."}, "search": ["the learned potential PET-MAD, with D3's dispersion, relaxed 32 placings, and has a work of separation of 0.41 J/m² for this one", "As₂Se₃ ends, before relaxing and in one cell of its face, in Se₂, As₂Se at 1.0 Å, As₂Se at 2.2 Å, Se₂ at 3.0 Å", "SrS ends, before relaxing and in one cell of its face, in SrS, SrS at 3.0 Å"], "other_endings": [], "bonding": "shortest distance across 3.03 Å (S–Se, the film's atom first); contacts within 1.17 times their covalent radii and 0.7 Å of both atoms' shortest: Sr–Se 4.5 per nm² at 3.14–3.65 Å, Sr–As 0.6 per nm² at 3.60 Å", "structure": {"cell_A": [[4.197, 12.122, 0.0], [-12.919, 0.0, 0.0], [0.0, 0.0, 56.0]], "symbols": "Se Se As As Se Se As As Se Se Se Se As As Se Se As As Se Se Se Se As As Se Se As As Se Se Se Se As As Se Se As As Se Se Se Se As As Se Se As As Se Se Se Se As As Se Se As As Se Se Se Se As As Se Se As As Se Se Se Se As As Se Se As As Se Se Se Se As As Se Se As As Se Se Se Se As As Se Se As As Se Se Se Se As As Se Se As As Se Se Se Se As As Se Se As As Se Se Se Se As As Se Se As As Se Se Se Se As As Se Se As As Se Se Se Se As As Se Se As As Se Se Sr S Sr S Sr S Sr S Sr S Sr S Sr S Sr S Sr S Sr S Sr S Sr S Sr S Sr S Sr S Sr S Sr S Sr S Sr S Sr S Sr S Sr S Sr S Sr S Sr S Sr S Sr S Sr S Sr S Sr S Sr S Sr S Sr S Sr S Sr S Sr S Sr S Sr S Sr S Sr S Sr S Sr S Sr S Sr S Sr S Sr S Sr S Sr S Sr S Sr S Sr S Sr S Sr S Sr S", "substrate_atoms": 150, "positions_from_the_learned_potential_A": [[-6.3, 10.37, 7.48], [-6.23, 4.96, 7.64], [-4.76, 12.05, 8.33], [-4.67, 3.3, 8.47], [-8.28, 7.64, 8.53], [-6.08, 1.57, 9.47], [-6.87, 9.35, 9.57], [-6.87, 6.02, 9.68], [-8.44, 11.0, 10.39], [-8.4, 4.33, 10.57], [-4.49, 7.92, 12.47], [-4.44, 1.18, 12.75], [-6.0, 6.2, 13.31], [-6.0, 2.86, 13.53], [-6.81, 10.65, 13.58], [-4.6, 4.59, 14.54], [-8.21, 8.92, 14.59], [-8.1, 0.13, 14.8], [-6.64, 7.25, 15.37], [-6.59, 1.86, 15.65], [-6.44, 10.26, 17.46], [-6.39, 4.88, 17.74], [-4.93, 11.99, 18.31], [-4.82, 3.2, 18.52], [-8.43, 7.53, 18.57], [-6.22, 1.47, 19.53], [-7.02, 9.26, 19.58], [-7.03, 5.93, 19.8], [-8.59, 10.94, 20.36], [-8.54, 4.2, 20.64], [-4.49, 7.92, 22.45], [-4.44, 1.18, 22.73], [-6.0, 6.2, 23.3], [-6.0, 2.86, 23.51], [-6.81, 10.65, 23.56], [-4.6, 4.59, 24.52], [-8.21, 8.92, 24.57], [-8.1, 0.13, 24.79], [-6.64, 7.25, 25.35], [-6.59, 1.86, 25.63], [-6.14, 10.33, 27.56], [-6.13, 4.99, 27.69], [-4.64, 12.05, 28.41], [-4.62, 3.26, 28.43], [-8.24, 7.67, 28.67], [-6.02, 1.52, 29.46], [-6.81, 9.36, 29.65], [-6.77, 6.05, 29.75], [-8.31, 11.11, 30.39], [-8.25, 4.34, 30.61], [-1.99, 10.37, 7.48], [-1.93, 4.96, 7.64], [-0.45, 12.05, 8.33], [-0.37, 3.3, 8.47], [-3.98, 7.64, 8.53], [-1.77, 1.57, 9.47], [-2.56, 9.35, 9.57], [-2.56, 6.02, 9.68], [-4.14, 11.0, 10.39], [-4.09, 4.33, 10.57], [-0.18, 7.92, 12.47], [-0.13, 1.18, 12.75], [-1.69, 6.2, 13.31], [-1.7, 2.86, 13.53], [-2.5, 10.65, 13.58], [-0.29, 4.59, 14.54], [-3.91, 8.92, 14.59], [-3.79, 0.13, 14.8], [-2.34, 7.25, 15.37], [-2.28, 1.86, 15.65], [-2.13, 10.26, 17.46], [-2.08, 4.88, 17.74], [-0.63, 11.99, 18.31], [-0.51, 3.2, 18.52], [-4.12, 7.53, 18.57], [-1.91, 1.47, 19.53], [-2.72, 9.26, 19.58], [-2.72, 5.93, 19.8], [-4.29, 10.94, 20.36], [-4.23, 4.2, 20.64], [-0.18, 7.92, 22.45], [-0.13, 1.18, 22.73], [-1.69, 6.2, 23.3], [-1.7, 2.86, 23.51], [-2.5, 10.65, 23.56], [-0.29, 4.59, 24.52], [-3.91, 8.92, 24.57], [-3.79, 0.13, 24.79], [-2.34, 7.25, 25.35], [-2.28, 1.86, 25.63], [-1.93, 10.26, 27.56], [-1.96, 5.01, 27.76], [-0.43, 12.04, 28.27], [-0.41, 3.23, 28.27], [-3.91, 7.64, 28.85], [-1.77, 1.52, 29.4], [-2.4, 9.35, 29.74], [-2.54, 5.92, 29.91], [-4.01, 11.0, 30.5], [-4.12, 4.2, 30.6], [2.31, 10.37, 7.48], [-10.54, 4.96, 7.64], [3.85, 12.05, 8.33], [-8.98, 3.3, 8.47], [0.33, 7.64, 8.53], [-10.39, 1.57, 9.47], [1.75, 9.35, 9.57], [1.75, 6.02, 9.68], [0.17, 11.0, 10.39], [0.22, 4.33, 10.57], [-8.8, 7.92, 12.47], [-8.74, 1.18, 12.75], [-10.3, 6.2, 13.31], [-10.31, 2.86, 13.53], [1.81, 10.65, 13.58], [-8.91, 4.59, 14.54], [0.4, 8.92, 14.59], [-12.4, 0.13, 14.8], [1.97, 7.25, 15.37], [-10.89, 1.86, 15.65], [2.17, 10.26, 17.46], [-10.69, 4.88, 17.74], [3.68, 11.99, 18.31], [-9.12, 3.2, 18.52], [0.18, 7.53, 18.57], [-10.53, 1.47, 19.53], [1.59, 9.26, 19.58], [1.58, 5.93, 19.8], [0.02, 10.94, 20.36], [0.07, 4.2, 20.64], [-8.8, 7.92, 22.45], [-8.74, 1.18, 22.73], [-10.3, 6.2, 23.3], [-10.31, 2.86, 23.51], [1.81, 10.65, 23.56], [-8.91, 4.59, 24.52], [0.4, 8.92, 24.57], [-12.4, 0.13, 24.79], [1.97, 7.25, 25.35], [-10.89, 1.86, 25.63], [2.35, 10.22, 27.52], [-10.45, 4.97, 27.8], [3.82, 12.0, 28.27], [-8.87, 3.3, 28.51], [0.33, 7.55, 28.83], [-10.27, 1.57, 29.54], [1.84, 9.27, 29.68], [1.69, 5.82, 29.89], [0.28, 11.02, 30.34], [0.15, 4.03, 30.48], [0.16, 4.5, 48.47], [-1.06, 7.2, 48.52], [-10.14, 5.85, 45.51], [0.16, 4.51, 45.49], [0.16, 4.5, 42.47], [-10.14, 5.85, 42.47], [-10.14, 5.85, 39.44], [0.16, 4.5, 39.44], [0.17, 4.5, 36.41], [-10.13, 5.86, 36.41], [-10.1, 5.83, 33.35], [0.19, 4.54, 33.52], [-3.68, 5.85, 48.47], [-4.9, 8.54, 48.52], [-1.06, 7.2, 45.51], [-3.68, 5.85, 45.49], [-3.68, 5.85, 42.47], [-1.06, 7.2, 42.47], [-1.06, 7.2, 39.44], [-3.68, 5.85, 39.44], [-3.68, 5.85, 36.37], [-1.06, 7.21, 36.41], [-1.04, 7.2, 33.36], [-3.66, 5.88, 33.39], [-7.52, 7.2, 48.47], [-8.74, 9.89, 48.52], [-4.9, 8.55, 45.51], [-7.52, 7.2, 45.49], [-7.52, 7.2, 42.47], [-4.9, 8.54, 42.47], [-4.9, 8.54, 39.44], [-7.52, 7.2, 39.44], [-7.52, 7.19, 36.35], [-4.91, 8.54, 36.39], [-4.92, 8.57, 33.31], [-7.51, 7.2, 33.34], [-1.24, 0.46, 48.47], [-2.46, 3.16, 48.52], [-11.54, 1.81, 45.51], [-1.24, 0.47, 45.49], [-1.24, 0.46, 42.47], [-11.54, 1.81, 42.47], [-11.54, 1.81, 39.44], [-1.24, 0.46, 39.44], [-1.24, 0.48, 36.39], [-11.55, 1.81, 36.42], [-11.54, 1.8, 33.27], [-1.24, 0.48, 33.46], [-5.08, 1.81, 48.47], [-6.3, 4.5, 48.52], [-2.46, 3.16, 45.51], [-5.08, 1.81, 45.49], [-5.08, 1.81, 42.47], [-2.46, 3.15, 42.47], [-2.46, 3.15, 39.44], [-5.08, 1.81, 39.44], [-5.09, 1.82, 36.39], [-2.47, 3.17, 36.41], [-2.45, 3.14, 33.33], [-5.08, 1.8, 33.47], [-8.92, 3.16, 48.47], [-10.14, 5.85, 48.52], [-6.3, 4.5, 45.51], [-8.92, 3.16, 45.49], [-8.92, 3.15, 42.47], [-6.3, 4.5, 42.47], [-6.3, 4.5, 39.44], [-8.92, 3.15, 39.44], [-8.93, 3.15, 36.42], [-6.3, 4.51, 36.41], [-6.28, 4.47, 33.33], [-8.94, 3.12, 33.54], [1.56, 8.54, 48.47], [0.34, 11.24, 48.52], [-8.74, 9.89, 45.51], [1.56, 8.55, 45.49], [1.55, 8.54, 42.47], [-8.74, 9.89, 42.47], [-8.74, 9.89, 39.44], [1.55, 8.54, 39.44], [1.56, 8.53, 36.37], [-8.75, 9.88, 36.42], [-8.76, 9.9, 33.41], [1.56, 8.54, 33.35], [-2.28, 9.89, 48.47], [-7.7, 0.46, 48.52], [0.34, 11.24, 45.51], [-2.28, 9.89, 45.49], [-2.28, 9.89, 42.47], [0.33, 11.24, 42.47], [0.33, 11.24, 39.44], [-2.28, 9.89, 39.44], [-2.3, 9.89, 36.37], [0.33, 11.23, 36.45], [0.34, 11.26, 33.46], [-2.29, 9.87, 33.39], [-6.12, 11.24, 48.47], [-11.54, 1.81, 48.52], [-7.7, 0.46, 45.51], [-6.12, 11.24, 45.49], [-6.12, 11.24, 42.47], [-7.7, 0.46, 42.47], [-7.7, 0.46, 39.44], [-6.12, 11.24, 39.44], [-6.13, 11.25, 36.38], [-7.7, 0.45, 36.43], [-7.7, 0.47, 33.35], [-6.14, 11.24, 33.46]], "relaxed_positions_A": [[-6.3, 10.37, 7.48], [-6.23, 4.96, 7.64], [-4.76, 12.05, 8.33], [-4.67, 3.3, 8.47], [-8.28, 7.64, 8.53], [-6.08, 1.57, 9.47], [-6.87, 9.35, 9.57], [-6.87, 6.02, 9.68], [-8.44, 11.0, 10.39], [-8.4, 4.33, 10.57], [-4.49, 7.92, 12.47], [-4.44, 1.18, 12.75], [-6.0, 6.2, 13.31], [-6.0, 2.86, 13.53], [-6.81, 10.65, 13.58], [-4.6, 4.59, 14.54], [-8.21, 8.92, 14.59], [-8.1, 0.13, 14.8], [-6.64, 7.25, 15.37], [-6.59, 1.86, 15.65], [-6.44, 10.26, 17.46], [-6.39, 4.88, 17.74], [-4.93, 11.99, 18.31], [-4.82, 3.2, 18.52], [-8.43, 7.53, 18.57], [-6.22, 1.47, 19.53], [-7.02, 9.26, 19.58], [-7.03, 5.93, 19.8], [-8.59, 10.94, 20.36], [-8.54, 4.2, 20.64], [-4.49, 7.92, 22.45], [-4.44, 1.18, 22.73], [-6.0, 6.2, 23.3], [-6.0, 2.86, 23.51], [-6.81, 10.65, 23.56], [-4.6, 4.59, 24.52], [-8.21, 8.92, 24.57], [-8.1, 0.13, 24.79], [-6.64, 7.25, 25.35], [-6.59, 1.86, 25.63], [-6.13, 10.29, 27.56], [-6.13, 4.97, 27.71], [-4.63, 12.02, 28.39], [-4.59, 3.25, 28.43], [-8.22, 7.66, 28.68], [-6.0, 1.51, 29.46], [-6.81, 9.37, 29.68], [-6.77, 6.03, 29.79], [-8.31, 11.13, 30.38], [-8.28, 4.3, 30.61], [-1.99, 10.37, 7.48], [-1.93, 4.96, 7.64], [-0.45, 12.05, 8.33], [-0.37, 3.3, 8.47], [-3.98, 7.64, 8.53], [-1.77, 1.57, 9.47], [-2.56, 9.35, 9.57], [-2.56, 6.02, 9.68], [-4.14, 11.0, 10.39], [-4.09, 4.33, 10.57], [-0.18, 7.92, 12.47], [-0.13, 1.18, 12.75], [-1.69, 6.2, 13.31], [-1.7, 2.86, 13.53], [-2.5, 10.65, 13.58], [-0.29, 4.59, 14.54], [-3.91, 8.92, 14.59], [-3.79, 0.13, 14.8], [-2.34, 7.25, 15.37], [-2.28, 1.86, 15.65], [-2.13, 10.26, 17.46], [-2.08, 4.88, 17.74], [-0.63, 11.99, 18.31], [-0.51, 3.2, 18.52], [-4.12, 7.53, 18.57], [-1.91, 1.47, 19.53], [-2.72, 9.26, 19.58], [-2.72, 5.93, 19.8], [-4.29, 10.94, 20.36], [-4.23, 4.2, 20.64], [-0.18, 7.92, 22.45], [-0.13, 1.18, 22.73], [-1.69, 6.2, 23.3], [-1.7, 2.86, 23.51], [-2.5, 10.65, 23.56], [-0.29, 4.59, 24.52], [-3.91, 8.92, 24.57], [-3.79, 0.13, 24.79], [-2.34, 7.25, 25.35], [-2.28, 1.86, 25.63], [-1.92, 10.22, 27.57], [-1.97, 4.98, 27.79], [-0.44, 12.02, 28.25], [-0.41, 3.2, 28.26], [-3.87, 7.61, 28.86], [-1.78, 1.49, 29.37], [-2.39, 9.34, 29.78], [-2.53, 5.89, 29.97], [-4.01, 11.01, 30.5], [-4.12, 4.18, 30.63], [2.31, 10.37, 7.48], [-10.54, 4.96, 7.64], [3.85, 12.05, 8.33], [-8.98, 3.3, 8.47], [0.33, 7.64, 8.53], [-10.39, 1.57, 9.47], [1.75, 9.35, 9.57], [1.75, 6.02, 9.68], [0.17, 11.0, 10.39], [0.22, 4.33, 10.57], [-8.8, 7.92, 12.47], [-8.74, 1.18, 12.75], [-10.3, 6.2, 13.31], [-10.31, 2.86, 13.53], [1.81, 10.65, 13.58], [-8.91, 4.59, 14.54], [0.4, 8.92, 14.59], [-12.4, 0.13, 14.8], [1.97, 7.25, 15.37], [-10.89, 1.86, 15.65], [2.17, 10.26, 17.46], [-10.69, 4.88, 17.74], [3.68, 11.99, 18.31], [-9.12, 3.2, 18.52], [0.18, 7.53, 18.57], [-10.53, 1.47, 19.53], [1.59, 9.26, 19.58], [1.58, 5.93, 19.8], [0.02, 10.94, 20.36], [0.07, 4.2, 20.64], [-8.8, 7.92, 22.45], [-8.74, 1.18, 22.73], [-10.3, 6.2, 23.3], [-10.31, 2.86, 23.51], [1.81, 10.65, 23.56], [-8.91, 4.59, 24.52], [0.4, 8.92, 24.57], [-12.4, 0.13, 24.79], [1.97, 7.25, 25.35], [-10.89, 1.86, 25.63], [2.35, 10.15, 27.54], [-10.49, 4.96, 27.83], [3.8, 11.96, 28.26], [-8.87, 3.29, 28.49], [0.34, 7.51, 28.83], [-10.26, 1.54, 29.51], [1.81, 9.25, 29.74], [1.67, 5.78, 29.94], [0.26, 11.01, 30.33], [0.14, 3.97, 30.5], [0.15, 4.51, 48.44], [-1.07, 7.2, 48.49], [-10.15, 5.86, 45.48], [0.15, 4.51, 45.46], [0.15, 4.51, 42.44], [-10.15, 5.85, 42.44], [-10.15, 5.85, 39.41], [0.15, 4.51, 39.41], [0.16, 4.5, 36.41], [-10.14, 5.87, 36.38], [-10.12, 5.84, 33.36], [0.17, 4.55, 33.47], [-3.69, 5.85, 48.44], [-4.91, 8.55, 48.49], [-1.07, 7.2, 45.48], [-3.69, 5.86, 45.46], [-3.69, 5.85, 42.44], [-1.07, 7.2, 42.44], [-1.07, 7.2, 39.41], [-3.69, 5.85, 39.41], [-3.69, 5.85, 36.36], [-1.07, 7.21, 36.36], [-1.07, 7.21, 33.36], [-3.67, 5.88, 33.33], [-7.53, 7.2, 48.44], [-8.75, 9.89, 48.49], [-4.91, 8.55, 45.48], [-7.53, 7.2, 45.46], [-7.53, 7.2, 42.44], [-4.91, 8.55, 42.44], [-4.91, 8.55, 39.41], [-7.53, 7.2, 39.41], [-7.53, 7.2, 36.35], [-4.92, 8.54, 36.35], [-4.94, 8.56, 33.32], [-7.53, 7.19, 33.27], [-1.25, 0.47, 48.44], [-2.47, 3.16, 48.49], [-11.55, 1.81, 45.48], [-1.25, 0.47, 45.46], [-1.25, 0.46, 42.44], [-11.55, 1.81, 42.44], [-11.55, 1.81, 39.41], [-1.25, 0.46, 39.41], [-1.25, 0.47, 36.39], [-11.56, 1.81, 36.38], [-11.55, 1.8, 33.32], [-1.25, 0.47, 33.42], [-5.09, 1.81, 48.44], [-6.31, 4.51, 48.49], [-2.47, 3.16, 45.48], [-5.09, 1.82, 45.46], [-5.09, 1.81, 42.44], [-2.47, 3.16, 42.44], [-2.47, 3.16, 39.41], [-5.09, 1.81, 39.41], [-5.09, 1.82, 36.39], [-2.47, 3.17, 36.38], [-2.46, 3.13, 33.35], [-5.09, 1.81, 33.44], [-8.93, 3.16, 48.44], [-10.15, 5.85, 48.49], [-6.31, 4.51, 45.48], [-8.93, 3.16, 45.46], [-8.93, 3.16, 42.44], [-6.31, 4.51, 42.44], [-6.31, 4.51, 39.41], [-8.93, 3.16, 39.41], [-8.94, 3.15, 36.41], [-6.31, 4.52, 36.38], [-6.3, 4.46, 33.37], [-8.96, 3.12, 33.52], [1.55, 8.55, 48.44], [0.33, 11.24, 48.49], [-8.75, 9.9, 45.48], [1.55, 8.55, 45.46], [1.55, 8.55, 42.44], [-8.75, 9.89, 42.44], [-8.75, 9.89, 39.41], [1.55, 8.55, 39.41], [1.54, 8.54, 36.36], [-8.76, 9.88, 36.38], [-8.78, 9.9, 33.4], [1.53, 8.55, 33.26], [-2.29, 9.89, 48.44], [-7.71, 0.47, 48.49], [0.33, 11.24, 45.48], [-2.29, 9.9, 45.46], [-2.29, 9.89, 42.44], [0.32, 11.24, 42.44], [0.32, 11.24, 39.41], [-2.29, 9.89, 39.41], [-2.31, 9.89, 36.37], [0.32, 11.23, 36.41], [0.32, 11.28, 33.46], [-2.31, 9.88, 33.31], [-6.13, 11.24, 48.44], [-11.55, 1.81, 48.49], [-7.71, 0.47, 45.48], [-6.13, 11.24, 45.46], [-6.13, 11.24, 42.44], [-7.71, 0.46, 42.44], [-7.71, 0.46, 39.41], [-6.13, 11.24, 39.41], [-6.14, 11.24, 36.37], [-7.71, 0.45, 36.39], [-7.71, 0.48, 33.37], [-6.16, 11.23, 33.4]], "largest_force_eV_per_A": 0.042}, "run_times": ["structure search with the learned potential PET-MAD and D3 (258 atoms): 321 s on 16 vCPUs (AMD EPYC).", "r²SCAN+rVV10 potentials and edges of a bulk crystal in our DFT code, 2 runs (2 to 20 atoms): 4 to 7 s each on 16 vCPUs (AMD EPYC).", "HSE06 band edges of a bulk crystal in our DFT code, 2 runs (2 to 20 atoms): 4 to 35 s each on 16 vCPUs (AMD EPYC).", "r²SCAN+rVV10 relaxation of a slab in our DFT code, 3 runs (108 to 258 atoms): 57 to 1,584 s each on 16 vCPUs (AMD EPYC).", "r²SCAN+rVV10 single point of a slab in our DFT code, 3 runs (108 to 258 atoms): 85 to 534 s each on 16 vCPUs (AMD EPYC)."]}